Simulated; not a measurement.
{"formula": "Lu7YO12", "space_group": "I2_12_12_1", "property": "Raman spectrum", "method": {"name": "harmonic modes at Γ, from force constants, Born charges and Raman tensors by perturbation theory in r²SCAN, with Placzek's formula for a powder's areas at 532 nm and 300 K, off resonance", "program": "The DFT code, with our own scripts for the modes, their symmetries and their areas", "known_error": "In our tests on 40 insulators, half of 110 measured Raman lines were met within 1.4%, and nine in ten within 7%; the line of largest area was the one that is measured strongest in 8 of 10 crystals (whose spectra we took from memory), and no efficiency was set against a measured one."}, "notes": ["Strongest means of largest area. Widths aren't calculated, and a narrow line may stand taller.", "Only a few kinds of bond are examined in naming a mode's motion, so it may also stretch others.", "Stability away from Γ wasn't calculated.", "The remaining notes are on the crystal's structure and ground state.", "The gap in r²SCAN is typically 20 to 30% too narrow, by our tests."], "caution": "Some of these results are doubtful; see the notes after them.", "values": {"lines_allowed_by_symmetry": 117, "strongest_line_cm-1": 392, "strongest_line_percent_of_area": 21, "strongest_line_efficiency_1e-9_per_cm_per_sr": 33, "total_efficiency_1e-9_per_cm_per_sr": 160, "lines": [{"frequency_cm-1": 84, "symmetry": "A", "area_percent_of_strongest": "<1", "kinetic_energy_and_motion": "Lu 95%"}, {"frequency_cm-1": 88, "symmetry": "B2", "area_percent_of_strongest": "<1", "kinetic_energy_and_motion": "Lu 96%"}, {"frequency_cm-1": 90, "symmetry": "B1", "area_percent_of_strongest": "<1", "kinetic_energy_and_motion": "Lu 95%"}, {"frequency_cm-1": 92, "symmetry": "B3", "area_percent_of_strongest": "<1", "kinetic_energy_and_motion": "Lu 91%"}, {"frequency_cm-1": 96, "symmetry": "A", "area_percent_of_strongest": "<1", "kinetic_energy_and_motion": "Lu 96%"}, {"frequency_cm-1": 98, "symmetry": "B2", "area_percent_of_strongest": 4, "kinetic_energy_and_motion": "Lu 95%"}, {"frequency_cm-1": 98, "symmetry": "B1", "area_percent_of_strongest": 4, "kinetic_energy_and_motion": "Lu 94%"}, {"frequency_cm-1": 99, "symmetry": "A", "area_percent_of_strongest": "<1", "kinetic_energy_and_motion": "Lu 91%"}, {"frequency_cm-1": 103, "symmetry": "B3", "area_percent_of_strongest": 5, "kinetic_energy_and_motion": "Lu 78%, Y 17%"}, {"frequency_cm-1": 103, "symmetry": "B2", "area_percent_of_strongest": 1, "kinetic_energy_and_motion": "Lu 92%"}, {"frequency_cm-1": 105, "symmetry": "B1", "area_percent_of_strongest": "<1", "kinetic_energy_and_motion": "Lu 89%"}, {"frequency_cm-1": 105, "symmetry": "B3", "area_percent_of_strongest": "<1", "kinetic_energy_and_motion": "Lu 88%"}, {"frequency_cm-1": 112, "symmetry": "B1", "area_percent_of_strongest": "<1", "kinetic_energy_and_motion": "Lu 97%"}, {"frequency_cm-1": 114, "symmetry": "B3", "area_percent_of_strongest": "<1", "kinetic_energy_and_motion": "Lu 93%"}, {"frequency_cm-1": 116, "symmetry": "B2", "area_percent_of_strongest": "<1", "kinetic_energy_and_motion": "Lu 95%"}, {"frequency_cm-1": 120, "symmetry": "A", "area_percent_of_strongest": 14, "kinetic_energy_and_motion": "Lu 90%"}, {"frequency_cm-1": 124, "symmetry": "B1", "area_percent_of_strongest": "<1", "kinetic_energy_and_motion": "Lu 98%"}, {"frequency_cm-1": 126, "symmetry": "B2", "area_percent_of_strongest": "<1", "kinetic_energy_and_motion": "Lu 96%"}, {"frequency_cm-1": 128, "symmetry": "B3", "area_percent_of_strongest": "<1", "kinetic_energy_and_motion": "Lu 91%"}, {"frequency_cm-1": 131, "symmetry": "B3", "area_percent_of_strongest": "<1", "kinetic_energy_and_motion": "Lu 95%"}, {"frequency_cm-1": 132, "symmetry": "B1", "area_percent_of_strongest": "<1", "kinetic_energy_and_motion": "Lu 97%"}, {"frequency_cm-1": 133, "symmetry": "B2", "area_percent_of_strongest": "<1", "kinetic_energy_and_motion": "Lu 96%"}, {"frequency_cm-1": 135, "symmetry": "B3", "area_percent_of_strongest": "<1", "kinetic_energy_and_motion": "Lu 95%"}, {"frequency_cm-1": 138, "symmetry": "B1", "area_percent_of_strongest": "<1", "kinetic_energy_and_motion": "Lu 87%"}, {"frequency_cm-1": 144, "symmetry": "B1", "area_percent_of_strongest": "<1", "kinetic_energy_and_motion": "Lu 93%"}, {"frequency_cm-1": 144, "symmetry": "A", "area_percent_of_strongest": 2, "kinetic_energy_and_motion": "Lu 96%"}, {"frequency_cm-1": 145, "symmetry": "B3", "area_percent_of_strongest": "<1", "kinetic_energy_and_motion": "Lu 95%"}, {"frequency_cm-1": 148, "symmetry": "B2", "area_percent_of_strongest": "<1", "kinetic_energy_and_motion": "Lu 84%"}, {"frequency_cm-1": 155, "symmetry": "A", "area_percent_of_strongest": 1, "kinetic_energy_and_motion": "Lu 86%"}, {"frequency_cm-1": 166, "symmetry": "B2", "area_percent_of_strongest": "<1", "kinetic_energy_and_motion": "Lu 58%, Y 39%"}, {"frequency_cm-1": 173, "symmetry": "A", "area_percent_of_strongest": "<1", "kinetic_energy_and_motion": "Lu 95%"}, {"frequency_cm-1": 174, "symmetry": "B2", "area_percent_of_strongest": "<1", "kinetic_energy_and_motion": "Lu 80%"}, {"frequency_cm-1": 175, "symmetry": "A", "area_percent_of_strongest": "<1", "kinetic_energy_and_motion": "Lu 96%"}, {"frequency_cm-1": 177, "symmetry": "B2", "area_percent_of_strongest": "<1", "kinetic_energy_and_motion": "Lu 94%"}, {"frequency_cm-1": 177, "symmetry": "B3", "area_percent_of_strongest": "<1", "kinetic_energy_and_motion": "Lu 95%"}, {"frequency_cm-1": 177, "symmetry": "B1", "area_percent_of_strongest": "<1", "kinetic_energy_and_motion": "Lu 96%"}, {"frequency_cm-1": 179, "symmetry": "B1", "area_percent_of_strongest": "<1", "kinetic_energy_and_motion": "Lu 96%"}, {"frequency_cm-1": 189, "symmetry": "B1", "area_percent_of_strongest": "<1", "kinetic_energy_and_motion": "Lu 76%, Y 19%"}, {"frequency_cm-1": 192, "symmetry": "B3", "area_percent_of_strongest": "<1", "kinetic_energy_and_motion": "Lu 81%, Y 15%"}, {"frequency_cm-1": 204, "symmetry": "B2", "area_percent_of_strongest": "<1", "kinetic_energy_and_motion": "Y 48%, Lu 46%"}, {"frequency_cm-1": 207, "symmetry": "A", "area_percent_of_strongest": "<1", "kinetic_energy_and_motion": "Y 67%, Lu 24%"}, {"frequency_cm-1": 214, "symmetry": "B3", "area_percent_of_strongest": "<1", "kinetic_energy_and_motion": "Y 60%, Lu 29%"}, {"frequency_cm-1": 234, "symmetry": "B1", "area_percent_of_strongest": "<1", "kinetic_energy_and_motion": "Lu 56%, Y 40%"}, {"frequency_cm-1": 238, "symmetry": "B3", "area_percent_of_strongest": "<1", "kinetic_energy_and_motion": "Lu 49%, Y 44%"}, {"frequency_cm-1": 238, "symmetry": "B2", "area_percent_of_strongest": "<1", "kinetic_energy_and_motion": "Lu 49%, Y 43%"}, {"frequency_cm-1": 284, "symmetry": "B1", "area_percent_of_strongest": "<1", "kinetic_energy_and_motion": "O 90%; stretches Lu–O"}, {"frequency_cm-1": 288, "symmetry": "B2", "area_percent_of_strongest": "<1", "kinetic_energy_and_motion": "O 88%; stretches Lu–O"}, {"frequency_cm-1": 291, "symmetry": "B3", "area_percent_of_strongest": "<1", "kinetic_energy_and_motion": "O 86%; stretches Lu–O"}, {"frequency_cm-1": 314, "symmetry": "A", "area_percent_of_strongest": "<1", "kinetic_energy_and_motion": "O 96%; stretches Lu–O"}, {"frequency_cm-1": 315, "symmetry": "B2", "area_percent_of_strongest": "<1", "kinetic_energy_and_motion": "O 93%; stretches Lu–O"}, {"frequency_cm-1": 318, "symmetry": "B3", "area_percent_of_strongest": "<1", "kinetic_energy_and_motion": "O 93%; stretches Lu–O"}, {"frequency_cm-1": 321, "symmetry": "B1", "area_percent_of_strongest": "<1", "kinetic_energy_and_motion": "O 94%; stretches Lu–O"}, {"frequency_cm-1": 322, "symmetry": "B3", "area_percent_of_strongest": 1, "kinetic_energy_and_motion": "O 98%; stretches Lu–O"}, {"frequency_cm-1": 325, "symmetry": "B1", "area_percent_of_strongest": 1, "kinetic_energy_and_motion": "O 97%; stretches Lu–O"}, {"frequency_cm-1": 325, "symmetry": "B2", "area_percent_of_strongest": "<1", "kinetic_energy_and_motion": "O 94%; stretches Lu–O"}, {"frequency_cm-1": 330, "symmetry": "B1", "area_percent_of_strongest": "<1", "kinetic_energy_and_motion": "O 96%; stretches Lu–O"}, {"frequency_cm-1": 333, "symmetry": "B1", "area_percent_of_strongest": "<1", "kinetic_energy_and_motion": "O 98%"}, {"frequency_cm-1": 334, "symmetry": "B2", "area_percent_of_strongest": "<1", "kinetic_energy_and_motion": "O 96%; stretches Lu–O"}, {"frequency_cm-1": 336, "symmetry": "B2", "area_percent_of_strongest": "<1", "kinetic_energy_and_motion": "O 95%; stretches Lu–O"}, {"frequency_cm-1": 336, "symmetry": "B3", "area_percent_of_strongest": "<1", "kinetic_energy_and_motion": "O 94%; stretches Lu–O"}, {"frequency_cm-1": 339, "symmetry": "A", "area_percent_of_strongest": 11, "kinetic_energy_and_motion": "O 99%; stretches Lu–O"}, {"frequency_cm-1": 340, "symmetry": "B3", "area_percent_of_strongest": "<1", "kinetic_energy_and_motion": "O 95%"}, {"frequency_cm-1": 344, "symmetry": "A", "area_percent_of_strongest": 8, "kinetic_energy_and_motion": "O 99%; stretches Lu–O"}, {"frequency_cm-1": 360, "symmetry": "B2", "area_percent_of_strongest": 1, "kinetic_energy_and_motion": "O 97%; stretches Lu–O"}, {"frequency_cm-1": 361, "symmetry": "B1", "area_percent_of_strongest": "<1", "kinetic_energy_and_motion": "O 99%; stretches Lu–O"}, {"frequency_cm-1": 362, "symmetry": "B2", "area_percent_of_strongest": "<1", "kinetic_energy_and_motion": "O 99%; stretches Lu–O"}, {"frequency_cm-1": 362, "symmetry": "B3", "area_percent_of_strongest": "<1", "kinetic_energy_and_motion": "O 98%; stretches Lu–O"}, {"frequency_cm-1": 364, "symmetry": "B3", "area_percent_of_strongest": "<1", "kinetic_energy_and_motion": "O 99%"}, {"frequency_cm-1": 364, "symmetry": "B1", "area_percent_of_strongest": "<1", "kinetic_energy_and_motion": "O 99%; stretches Lu–O"}, {"frequency_cm-1": 365, "symmetry": "A", "area_percent_of_strongest": "<1", "kinetic_energy_and_motion": "O 98%; stretches Lu–O"}, {"frequency_cm-1": 367, "symmetry": "B3", "area_percent_of_strongest": "<1", "kinetic_energy_and_motion": "O 95%; stretches Lu–O"}, {"frequency_cm-1": 370, "symmetry": "B2", "area_percent_of_strongest": "<1", "kinetic_energy_and_motion": "O 95%; stretches Lu–O"}, {"frequency_cm-1": 371, "symmetry": "B1", "area_percent_of_strongest": 1, "kinetic_energy_and_motion": "O 93%; stretches Lu–O"}, {"frequency_cm-1": 371, "symmetry": "A", "area_percent_of_strongest": "<1", "kinetic_energy_and_motion": "O 96%; stretches Lu–O"}, {"frequency_cm-1": 372, "symmetry": "A", "area_percent_of_strongest": "<1", "kinetic_energy_and_motion": "O 98%"}, {"frequency_cm-1": 388, "symmetry": "B1", "area_percent_of_strongest": 100, "kinetic_energy_and_motion": "O 96%; stretches Lu–O"}, {"frequency_cm-1": 392, "symmetry": "B2", "area_percent_of_strongest": 95, "kinetic_energy_and_motion": "O 94%; stretches Lu–O"}, {"frequency_cm-1": 392, "symmetry": "B3", "area_percent_of_strongest": 100, "kinetic_energy_and_motion": "O 96%; stretches Lu–O"}, {"frequency_cm-1": 394, "symmetry": "A", "area_percent_of_strongest": 9, "kinetic_energy_and_motion": "O 97%; stretches Lu–O"}, {"frequency_cm-1": 399, "symmetry": "A", "area_percent_of_strongest": 5, "kinetic_energy_and_motion": "O 96%; stretches Lu–O"}, {"frequency_cm-1": 401, "symmetry": "A", "area_percent_of_strongest": 12, "kinetic_energy_and_motion": "O 96%; stretches Lu–O"}, {"frequency_cm-1": 404, "symmetry": "A", "area_percent_of_strongest": "<1", "kinetic_energy_and_motion": "O 96%; stretches Lu–O"}, {"frequency_cm-1": 413, "symmetry": "B1", "area_percent_of_strongest": 1, "kinetic_energy_and_motion": "O 97%; stretches Lu–O"}, {"frequency_cm-1": 414, "symmetry": "B3", "area_percent_of_strongest": "<1", "kinetic_energy_and_motion": "O 97%; stretches Lu–O"}, {"frequency_cm-1": 415, "symmetry": "B2", "area_percent_of_strongest": "<1", "kinetic_energy_and_motion": "O 98%; stretches Lu–O"}, {"frequency_cm-1": 425, "symmetry": "B1", "area_percent_of_strongest": "<1", "kinetic_energy_and_motion": "O 99%; stretches Lu–O"}, {"frequency_cm-1": 426, "symmetry": "B3", "area_percent_of_strongest": "<1", "kinetic_energy_and_motion": "O 99%; stretches Lu–O"}, {"frequency_cm-1": 429, "symmetry": "B2", "area_percent_of_strongest": "<1", "kinetic_energy_and_motion": "O 99%"}, {"frequency_cm-1": 444, "symmetry": "A", "area_percent_of_strongest": 8, "kinetic_energy_and_motion": "O 98%; stretches Lu–O"}, {"frequency_cm-1": 449, "symmetry": "B3", "area_percent_of_strongest": "<1", "kinetic_energy_and_motion": "O 98%; stretches Lu–O"}, {"frequency_cm-1": 451, "symmetry": "B1", "area_percent_of_strongest": "<1", "kinetic_energy_and_motion": "O 97%; stretches Lu–O"}, {"frequency_cm-1": 451, "symmetry": "B2", "area_percent_of_strongest": 2, "kinetic_energy_and_motion": "O 98%; stretches Lu–O"}, {"frequency_cm-1": 456, "symmetry": "A", "area_percent_of_strongest": "<1", "kinetic_energy_and_motion": "O 97%; stretches Lu–O"}, {"frequency_cm-1": 475, "symmetry": "B1", "area_percent_of_strongest": "<1", "kinetic_energy_and_motion": "O 99%; stretches Lu–O"}, {"frequency_cm-1": 480, "symmetry": "B2", "area_percent_of_strongest": "<1", "kinetic_energy_and_motion": "O 99%; stretches Lu–O"}, {"frequency_cm-1": 480, "symmetry": "B3", "area_percent_of_strongest": "<1", "kinetic_energy_and_motion": "O 98%; stretches Lu–O"}, {"frequency_cm-1": 490, "symmetry": "B1", "area_percent_of_strongest": 9, "kinetic_energy_and_motion": "O 99%; stretches Lu–O"}, {"frequency_cm-1": 490, "symmetry": "B3", "area_percent_of_strongest": 12, "kinetic_energy_and_motion": "O 99%; stretches Lu–O"}, {"frequency_cm-1": 491, "symmetry": "B2", "area_percent_of_strongest": 10, "kinetic_energy_and_motion": "O 99%; stretches Lu–O"}, {"frequency_cm-1": 506, "symmetry": "B3", "area_percent_of_strongest": "<1", "kinetic_energy_and_motion": "O 99%; stretches Lu–O"}, {"frequency_cm-1": 509, "symmetry": "B2", "area_percent_of_strongest": "<1", "kinetic_energy_and_motion": "O 99%; stretches Lu–O"}, {"frequency_cm-1": 510, "symmetry": "B1", "area_percent_of_strongest": "<1", "kinetic_energy_and_motion": "O 99%; stretches Lu–O"}, {"frequency_cm-1": 524, "symmetry": "A", "area_percent_of_strongest": "<1", "kinetic_energy_and_motion": "O 98%; stretches Lu–O"}, {"frequency_cm-1": 538, "symmetry": "B1", "area_percent_of_strongest": "<1", "kinetic_energy_and_motion": "O 98%; stretches Lu–O"}, {"frequency_cm-1": 541, "symmetry": "B3", "area_percent_of_strongest": "<1", "kinetic_energy_and_motion": "O 98%; stretches Lu–O"}, {"frequency_cm-1": 544, "symmetry": "B2", "area_percent_of_strongest": "<1", "kinetic_energy_and_motion": "O 98%; stretches Lu–O"}, {"frequency_cm-1": 568, "symmetry": "B2", "area_percent_of_strongest": "<1", "kinetic_energy_and_motion": "O 98%; stretches Lu–O"}, {"frequency_cm-1": 569, "symmetry": "B1", "area_percent_of_strongest": "<1", "kinetic_energy_and_motion": "O 98%; stretches Lu–O"}, {"frequency_cm-1": 571, "symmetry": "B3", "area_percent_of_strongest": "<1", "kinetic_energy_and_motion": "O 97%; stretches Lu–O"}, {"frequency_cm-1": 584, "symmetry": "A", "area_percent_of_strongest": "<1", "kinetic_energy_and_motion": "O 100%; stretches Lu–O"}, {"frequency_cm-1": 590, "symmetry": "A", "area_percent_of_strongest": 2, "kinetic_energy_and_motion": "O 100%; stretches Lu–O"}, {"frequency_cm-1": 591, "symmetry": "A", "area_percent_of_strongest": 5, "kinetic_energy_and_motion": "O 100%; stretches Lu–O"}, {"frequency_cm-1": 599, "symmetry": "A", "area_percent_of_strongest": "<1", "kinetic_energy_and_motion": "O 98%; stretches Lu–O"}, {"frequency_cm-1": 602, "symmetry": "A", "area_percent_of_strongest": "<1", "kinetic_energy_and_motion": "O 98%; stretches Lu–O"}, {"frequency_cm-1": 610, "symmetry": "B2", "area_percent_of_strongest": 10, "kinetic_energy_and_motion": "O 98%; stretches Lu–O"}, {"frequency_cm-1": 613, "symmetry": "B1", "area_percent_of_strongest": 10, "kinetic_energy_and_motion": "O 98%; stretches Lu–O"}, {"frequency_cm-1": 613, "symmetry": "B3", "area_percent_of_strongest": 11, "kinetic_energy_and_motion": "O 98%; stretches Lu–O"}], "optical_modes_by_where_symmetry_allows_them": {"Raman": "27A", "Raman and infrared": "30B1 + 30B2 + 30B3"}, "mean_electronic_permittivity": 3.86}, "structure": {"cell": {"a": 10.386, "b": 10.392, "c": 10.393}, "sites": [["Lu", "4a", 0.2159, 0, 0.25], ["Lu", "4a", 0.718, 0, 0.25], ["Lu", "4b", 0.25, 0.2831, 0], ["Lu", "4b", 0.25, 0.7843, 0], ["Lu", "4c", 0, 0.25, 0.2169], ["Lu", "8d", 0.0008, 0.4998, 0.4985], ["Y", "4c", 0, 0.25, 0.7176], ["O", "8d", 0.0972, 0.1418, 0.3698], ["O", "8d", 0.0993, 0.3604, 0.8722], ["O", "8d", 0.1296, 0.4019, 0.1426], ["O", "8d", 0.1312, 0.0945, 0.6393], ["O", "8d", 0.1413, 0.1302, 0.0976], ["O", "8d", 0.1431, 0.3704, 0.5971]], "relaxed_in": "r²SCAN", "starting_structure": "a guess, made by putting other elements into another crystal's structure, and relaxing or resizing it with learned potentials"}, "ground_state": {"method": "r²SCAN", "program": "dft", "energy_above_hull_meV_per_atom": 2, "magnetic_order": "none"}, "notes_on_the_results": {"notes": ["The line at 388 cm⁻¹ is 100% as strong as the strongest, so a small error could make them change places.", "A spectrum might not resolve the strongest and the lines at 391.9 and 393.8 cm⁻¹. As one line, they would have an efficiency of 67.6 × 10⁻⁹ per cm and steradian, but only vibrations that symmetry makes equal count as one line here.", "In the vibration at 392 cm⁻¹, with the largest move of an atom taken as 0.1 Å, the first-order changes of length include −0.10 to +0.10 Å for Lu–O (2.19 to 2.30 Å long, and changing most at 2.21) and −0.08 to +0.08 Å for Y–O (2.23 to 2.31 Å long, and changing most at 2.27).", "For the three strongest lines, the sites with at least 15% of the kinetic energy are: O2 (25%), O1 (19%) and O4 (16%) in the B3 line at 392 cm⁻¹; O6 (25%), O5 (21%) and O2 (20%) in the B1 line at 388 cm⁻¹; O3 (32%) and O4 (25%) in the B2 line at 392 cm⁻¹. An element's sites are numbered in the structure's order.", "Polar modes are given at their transverse frequencies, with only the Raman area that is scattered within about 15 cm⁻¹ of those. Their longitudinal and oblique waves scatter at other frequencies, up to 618 cm⁻¹, and are left out of the lines, the total and the shares."]}, "run_times": {"this_property": ["r²SCAN DFPT Γ-point phonons, permittivity and Born charges with their ground state (40 atoms, 3×3×3 k-mesh, further k-points of its own for the field's response): 11 min on 16 vCPUs (Intel Xeon).", "r²SCAN DFPT Raman tensors and χ⁽²⁾ with their ground state (40 atoms, 2×2×2 k-mesh, 3×3×3 k-mesh for the density and further k-points of its own for the field's response): 4.7 min on 16 vCPUs (Intel Xeon).", "Together these used 4.2 vCPU-hours."]}}